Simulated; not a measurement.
{"material": "amorphous Al₆₂Si₃₁Ta₇ oxide", "family": "silicate, aluminate and oxynitride glasses", "design": {"Al": 62, "Mg": 0, "Sr": 0, "La": 0, "Y": 0, "Sc": 0, "Ta": 7, "Ti": 0, "nitrogen": 0}, "nominal_atomic_percent": {"Al": 22.75, "Si": 11.38, "Ta": 2.57, "O": 63.3}, "method": "One small cell of this glass, which a learned potential quenched from the melt. r²SCAN in the DFT code relaxed the atoms without spin, in a cell whose volume the potential had set, and HSE06 was run on the result. A gap lies between a cell's highest filled and lowest empty levels at Γ, so tail and defect states count. The formation energy is from the elements' crystals and O₂ and N₂ molecules, with no correction. The quench is many orders of magnitude faster than any real melt's, and the glass has no hydrogen or pores, so a deposited film may be denser or lighter. This composition may crystallise or unmix when it is really melted.", "check_against_measurements": "None of these values has been checked against measurements.", "atoms_in_the_cell": {"Al": 18, "O": 50, "Si": 9, "Ta": 2}, "shows_crystalline_order": false, "formation_energy_ev_per_atom": -3.026, "r2scan_gap_ev": 4.752, "hse06_gap_ev": 5.815, "relaxation": {"converged": true, "steps": 6, "energy_change_ev": -0.105, "largest_force_left_ev_per_angstrom": 0.034}, "structure_from_the_learned_potential": {"cubic_cell_side_angstrom": 10.093, "positions_angstrom": {"Al": [[0.025, 9.783, 9.235], [5.542, 3.535, 9.678], [0.462, 1.165, 4.649], [7.595, 1.588, 8.524], [6.359, 6.397, 3.359], [1.459, 5.081, 2.962], [2.12, 1.359, 6.823], [2.601, 0.058, 9.375], [3.413, 7.206, 8.819], [0.395, 9.859, 2.127], [8.948, 2.782, 6.582], [7.707, 8.651, 8.438], [3.156, 2.383, 1.149], [6.607, 3.514, 4.652], [8.815, 5.046, 4.084], [6.362, 6.457, 0.462], [5.363, 0.322, 9.982], [0.074, 2.907, 1.838]], "O": [[8.495, 3.793, 5.283], [1.754, 6.658, 8.617], [4.487, 3.877, 8.398], [7.741, 1.447, 6.783], [7.996, 8.483, 6.663], [3.813, 5.424, 6.333], [1.151, 9.938, 0.507], [8.478, 6.678, 4.708], [3.346, 2.781, 6.354], [9.55, 5.426, 9.524], [2.125, 3.769, 3.895], [8.887, 9.347, 1.696], [4.342, 7.794, 7.175], [9.646, 8.102, 8.913], [3.514, 0.298, 7.49], [3.766, 1.183, 0.007], [5.558, 9.785, 5.845], [1.601, 3.056, 1.056], [3.441, 1.544, 2.651], [9.168, 0.182, 4.894], [5.941, 9.691, 8.393], [2.193, 0.923, 5.053], [3.599, 8.754, 9.552], [9.905, 4.397, 2.817], [7.019, 9.134, 3.622], [7.131, 4.834, 3.519], [2.571, 5.664, 1.775], [1.26, 8.946, 3.309], [5.267, 5.944, 1.979], [8.875, 3.071, 0.692], [2.93, 7.682, 5.023], [4.895, 3.402, 4.046], [8.484, 3.221, 8.311], [5.41, 6.87, 4.734], [6.257, 9.664, 1.144], [5.958, 3.779, 6.287], [0.26, 1.44, 2.873], [6.935, 4.699, 10.0], [1.248, 0.536, 8.239], [8.451, 0.161, 9.025], [4.339, 3.757, 0.922], [0.457, 2.149, 6.221], [9.542, 6.291, 7.111], [0.415, 8.2, 5.697], [6.939, 1.809, 4.233], [7.187, 7.275, 1.949], [6.966, 7.404, 9.302], [4.414, 6.151, 9.864], [6.248, 1.929, 9.588], [0.972, 6.366, 3.963]], "Si": [[7.379, 8.941, 2.04], [3.998, 5.373, 1.184], [0.137, 6.592, 8.566], [4.465, 3.973, 6.817], [8.528, 4.178, 9.692], [9.093, 7.432, 6.002], [4.8, 9.455, 7.21], [1.403, 7.827, 4.448], [4.152, 6.886, 5.702]], "Ta": [[3.34, 2.47, 4.26], [7.311, 0.252, 5.095]]}}, "structure_relaxed_by_dft": {"cubic_cell_side_angstrom": 10.093, "positions_angstrom": {"Al": [[0.024, 9.786, 9.24], [5.54, 3.542, 9.675], [0.488, 1.146, 4.654], [7.589, 1.585, 8.491], [6.328, 6.386, 3.35], [1.469, 5.079, 2.961], [2.133, 1.37, 6.813], [2.595, 0.058, 9.377], [3.402, 7.205, 8.809], [0.395, 9.849, 2.131], [8.955, 2.786, 6.58], [7.707, 8.644, 8.44], [3.149, 2.372, 1.152], [6.598, 3.541, 4.682], [8.817, 5.045, 4.085], [6.354, 6.458, 0.461], [5.364, 0.328, 9.977], [0.09, 2.896, 1.843]], "O": [[8.483, 3.791, 5.28], [1.755, 6.635, 8.615], [4.458, 3.859, 8.41], [7.733, 1.461, 6.76], [8.01, 8.472, 6.676], [3.805, 5.445, 6.372], [1.148, 9.947, 0.51], [8.504, 6.662, 4.734], [3.36, 2.786, 6.344], [9.561, 5.424, 9.555], [2.14, 3.726, 3.843], [8.884, 9.344, 1.68], [4.344, 7.811, 7.182], [9.656, 8.097, 8.932], [3.52, 0.317, 7.512], [3.771, 1.184, 10.091], [5.532, 9.84, 5.839], [1.591, 3.027, 1.013], [3.464, 1.532, 2.633], [9.152, 0.222, 4.873], [5.935, 9.695, 8.389], [2.215, 0.916, 5.062], [3.562, 8.737, 9.565], [9.92, 4.393, 2.82], [7.01, 9.175, 3.598], [7.135, 4.84, 3.514], [2.549, 5.66, 1.739], [1.238, 8.938, 3.329], [5.248, 5.948, 1.96], [8.875, 3.07, 0.71], [2.939, 7.693, 5.031], [4.882, 3.447, 4.075], [8.503, 3.218, 8.318], [5.408, 6.845, 4.743], [6.257, 9.636, 1.111], [5.958, 3.812, 6.315], [0.282, 1.434, 2.873], [6.943, 4.696, 9.988], [1.249, 0.553, 8.244], [8.447, 0.16, 9.014], [4.333, 3.76, 0.922], [0.463, 2.156, 6.221], [9.539, 6.275, 7.139], [0.427, 8.178, 5.722], [6.909, 1.825, 4.233], [7.186, 7.27, 1.957], [6.971, 7.387, 9.296], [4.415, 6.146, 9.841], [6.254, 1.934, 9.573], [1.0, 6.345, 3.992]], "Si": [[7.376, 8.937, 2.034], [3.972, 5.377, 1.151], [0.142, 6.59, 8.582], [4.448, 3.977, 6.824], [8.541, 4.17, 9.698], [9.102, 7.418, 6.028], [4.8, 9.478, 7.202], [1.412, 7.82, 4.468], [4.156, 6.893, 5.717]], "Ta": [[3.366, 2.453, 4.236], [7.3, 0.265, 5.07]]}}, "run_times": ["a learned potential's quench at 7 K/ps in LAMMPS, 4 melts to a run, 4 runs (398 to 403 atoms): 2,643 to 5,049 s each on 4 vCPUs (AMD EPYC, Intel Xeon).", "a learned potential's quench of 6 small cells in LAMMPS (79 atoms): 306 s on 4 vCPUs (AMD EPYC).", "r²SCAN relaxation, 6 runs (79 atoms): 18 to 48 s each on 16 vCPUs (AMD EPYC).", "r²SCAN single point, 6 runs (79 atoms): 6 to 20 s each on 16 vCPUs (AMD EPYC, Intel Xeon).", "HSE06 single point, 6 runs (79 atoms): 11 to 34 s each on 16 vCPUs (AMD EPYC, Intel Xeon)."]}